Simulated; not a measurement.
{"formula": "GdY3O6", "space_group": "C2", "property": "effective masses", "method": {"name": "r²SCAN without spin–orbit coupling or phonons, as the bare bands' conductivity masses, averaged over each edge's carriers at 300 K", "program": "The DFT code and BoltzTraP2 26.3.1", "known_error": "We have no test on magnets or on bands as narrow as its holes', whose masses depend strongly on the functional, and whose real carriers often hop as small polarons."}, "notes": ["A carrier's mass is the harmonic mean over directions.", "The distance to the next band is the least at one k-point, among the states within 0.1 eV of the edge.", "A density-of-states mass is that of one band with both spins which would hold as many carriers.", "Spin–orbit coupling on its heavy atoms can change the masses markedly.", "The moments are held in their order, which a real crystal may have lost at 300 K. Another order, even of nearly the same energy, can halve or double a heavy mass.", "Coordinates of k are in the reciprocal axes of the conventional cell.", "The remaining notes are on the crystal's structure and ground state.", "The gap in r²SCAN is typically 20 to 30% too narrow, by our tests.", "r²SCAN can choose the wrong magnetic order, or give one to a crystal that really has none."], "caution": "The crystal's structure or ground state is in some doubt; see the notes after the results.", "values": {"electron_mass_mₑ": 0.63, "electron_masses_by_direction_mₑ": {"along b": 0.62, "across that direction": 0.63}, "electron_density_of_states_mass_mₑ": 0.6, "effective_density_of_conduction_states_at_300_K_per_cm3": 1.2e+19, "conduction_bottom_at": "Γ", "distance_to_the_next_conduction_band_of_its_spin_eV": 0.34, "distance_to_the_conduction_bottom_of_the_other_spin_eV": 0.0, "hole_mass_mₑ": 6.0, "hole_masses_by_direction_mₑ": {"normal to the bc plane": 4.5, "along b": 5.8, "along c": 9.6}, "hole_density_of_states_mass_mₑ": 6.6, "effective_density_of_valence_states_at_300_K_per_cm3": 4.2e+20, "valence_top_at": "near k = (0, 0.42, 0)", "distance_to_the_next_valence_band_of_its_spin_eV": 0.01, "distance_to_the_valence_top_of_the_other_spin_eV": 0.03}, "structure": {"cell": {"a": 15.073, "b": 10.658, "c": 10.653, "beta": 134.97}, "sites": [["Gd", "2a", 0, 0, 0], ["Gd", "2a", 0, 0.4985, 0], ["Gd", "4c", 0.0322, 0.7174, 0.7814], ["Y", "2b", 0, 0.4344, 0.5], ["Y", "2b", 0, 0.9358, 0.5], ["Y", "4c", 0.0329, 0.2174, 0.2837], ["Y", "4c", 0.2478, 0.2166, 0.7483], ["Y", "4c", 0.2498, 0.218, 0.2498], ["Y", "4c", 0.2496, 0.4673, 0.9665], ["Y", "4c", 0.2496, 0.9673, 0.5318], ["O", "4c", 0.1084, 0.0876, 0.5098], ["O", "4c", 0.1103, 0.3457, 0.2104], ["O", "4c", 0.1109, 0.5866, 0.707], ["O", "4c", 0.1127, 0.8467, 0.0149], ["O", "4c", 0.1189, 0.3163, 0.7594], ["O", "4c", 0.1211, 0.1202, 0.9787], ["O", "4c", 0.121, 0.8177, 0.4821], ["O", "4c", 0.1232, 0.6188, 0.264], ["O", "4c", 0.1518, 0.3579, 0.5221], ["O", "4c", 0.1528, 0.0782, 0.2837], ["O", "4c", 0.1523, 0.8598, 0.7815], ["O", "4c", 0.1534, 0.5764, 0.0231]], "relaxed_in": "r²SCAN", "starting_structure": "a guess, made by putting other elements into another crystal's structure, and relaxing or resizing it with learned potentials"}, "ground_state": {"method": "r²SCAN", "program": "dft", "energy_above_hull_meV_per_atom": 1, "magnetic_order": "ferrimagnetic", "kind_of_order_is_decided_in_this_method": false}, "notes_on_the_results": {"notes": ["The remaining notes are on the crystal's structure and ground state.", "The magnetic order is undecided, since the lowest states are too close to rank with confidence. Its opposed Gd moments are equal, as in an antiferromagnet, and it counts as ferrimagnetic only because no symmetry relates their sites."]}, "run_times": {"this_property": ["r²SCAN single point with band energies, 9 runs (40 atoms, 4×4×4 k-mesh, spin-polarised): from 55 s (bands at 1 k-point) to 6.5 min (bands at 238 k-points) on 16 vCPUs (AMD EPYC), summing to 40 min.", "BoltzTraP2, band interpolation and Boltzmann transport (40 atoms, 31 bands, 501 irreducible k-points): 8 s on 4 vCPUs (AMD EPYC).", "Together these used 11 vCPU-hours."]}}